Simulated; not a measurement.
{"material": "P-4m2 AlGaAs₂(112) [zincblende (110)] on F-43m DyNiSb(110)", "family": "junctions of semiconductors and insulators", "design": {"substrate": "DyNiSb", "film": "AlGaAs2", "fit": 1}, "method": "One abrupt interface between two stoichiometric slabs in vacuum, at 0 K, with the film strained to the substrate. Indices are on the axes of each space group's standard setting. Each crystal was relaxed beforehand in r²SCAN+rVV10 in VASP. The learned potential PET-MAD ranked its faces and endings, and with D3 chose the arrangement, and but for magnetic metals and some other magnets set the film's thinning and inner displacements and each slab's far face, which DFT holds as they are. r²SCAN+rVV10 in our DFT code (PAW, 480 eV, dipole correction) relaxed up to 6 Å on each side of the interface, and the same atoms of each slab alone, for up to three pairs of endings. The values are those of the pair with the highest work of separation less the cost of its two cuts, which is the potential's less what the bare slabs gain in DFT. Band edges are those of the unstrained bulk crystals in HSE06, plus any spin–orbit shift from r²SCAN in VASP, lined up by the atoms' potentials in each slab's middle, and followed to the interface along any field there.", "check_against_measurements": {"summary": "The valence offsets were compared with published measurements on 103 pairs, whatever face was measured, and the conduction offsets on 40, many of them derived from measured gaps. They were 0.91 and 0.93 eV off (root mean square). Half of the valence offsets were within 0.38 eV, but 19 missed by over 1 eV, and the worst by 3.9 eV. Sorted afterwards, those with a face that is said to be made neutral by a partly filled plane, or with a warning of a field, did no better than predicting no change, and those with a gap of over 6 eV were about 1.2 eV off. The work and the dipole are unchecked. About a fifth of the library was added after this comparison: most of its magnets, ordered alloys and semimetals, every crystal of over 24 atoms, and those with Pr, Nd or a noble gas.", "properties": {"valence offset": {"bar": "missed, with a mean error in a change of 0.92 eV, against a bar of 0.35 and 1.76 for predicting no change", "least_change_taken_as_resolved": "0.95 eV"}, "conduction offset": {"bar": "missed, with a mean error in a change of 0.70 eV, against a bar of 0.35 and 1.42 for predicting no change", "least_change_taken_as_resolved": "0.95 eV"}}}, "known_limit": "Where our DFT code holds a lanthanide's 4f shell in the core, it uses pslibrary's PAW files with an added f projector. That projector was set by agreement with VASP, so a repeat in VASP isn't wholly independent.", "warnings": ["The 4f electrons of Dy are held in the core, as for a trivalent atom, by pslibrary's PAW files with an added f projector that was set by agreement with VASP.", "AlGaAs₂ is a small ordered cell, which stands for a crystal whose mixed atoms are usually disordered. Its gap and band edges may differ from a random one's by a few tenths of an eV.", "Nothing tests how far the two crystals would react in time, or whether this interface could be grown. Other faces, endings or oxygen contents can give very different values."], "caution": "Some of these results are doubtful; see the notes after them.", "substrate": {"formula": "DyNiSb", "space_group": "F-43m", "lattice_lengths_A": [6.294, 6.294, 6.294], "face": "(110)", "cells_in_the_ending": 1, "outer_planes_before_relaxing": "DyNiSb, DyNiSb at 2.2 Å", "on_the_relaxed_bare_face": "each element's outermost atom lies at a depth of 0.0 Å for Sb, 0.1 Å for Dy and 0.3 Å for Ni", "hse06_gap_eV": 0.43, "r2scan_rvv10_gap_without_spin_orbit_coupling_eV": 0.41, "spin_orbit_coupling_included": true, "bare_ionisation_energy_eV": 3.86, "bare_electron_affinity_eV": 3.43}, "film": {"formula": "AlGaAs2", "space_group": "P-4m2", "lattice_lengths_A": [3.996, 3.996, 5.672], "face": "(112)", "cells_in_the_ending": 1, "outer_planes_before_relaxing": "AlGaAs₂, AlGaAs₂ at 2.0 Å", "on_the_relaxed_bare_face": "each element's outermost atom lies at a depth of 0.0 Å for As, 0.7 Å for Al and 0.7 Å for Ga", "note": "The lattice lengths are the unstrained crystal's, and the bare levels the strained film's.", "hse06_gap_eV": 1.75, "r2scan_rvv10_gap_without_spin_orbit_coupling_eV": 1.46, "spin_orbit_coupling_included": true, "bare_ionisation_energy_eV": 5.34, "bare_electron_affinity_eV": 3.59}, "fit": "2 cells of AlGaAs₂(112) on 3 of DyNiSb(110), with [11-1] along [1-1-2], in 84.0 Å² and 178 atoms; the film is strained by −3.5% and −3.7% in the plane and +2.4% along its normal", "values": {"valence_offset_eV": -0.5, "conduction_offset_eV": 0.82, "work_of_separation_J_per_m2": 1.39, "shortest_distance_across_A": 2.37, "interface_dipole_eV": 0.98, "alignment": "straddling (type I), with the lower conduction edge in DyNiSb and the higher valence edge in DyNiSb"}, "standard_errors": {}, "definitions": {"valence_offset_eV": "The film's valence edge less the substrate's.", "conduction_offset_eV": "The film's conduction edge less the substrate's.", "work_of_separation_J_per_m2": "The energy to part the interface into two relaxed slabs, with the film still strained.", "shortest_distance_across_A": "The shortest distance between an atom of the substrate and one of the film.", "interface_dipole_eV": "How far joining raises the film's levels against the substrate's, from where a common vacuum level puts them."}, "search": ["the learned potential PET-MAD, with D3's dispersion, relaxed 32 placings, and has a work of separation of 1.38 J/m² for this one", "DyNiSb ends, before relaxing and in one cell of its face, in DyNiSb, DyNiSb at 2.2 Å", "AlGaAs₂ ends, before relaxing and in one cell of its face, in AlGaAs₂, AlGaAs₂ at 2.0 Å", "AlGaAs₂'s indices are on its ordered cell's axes, and its (112) is the (110) face of its parent zincblende", "the potential has no spin, and was given Y in place of Dy"], "other_endings": [], "bonding": "shortest distance across 2.37 Å (Al–Ni, the film's atom first); contacts within 1.17 times their covalent radii and 0.7 Å of both atoms' shortest: Al–Ni 1.2 per nm² at 2.37 Å, As–Ni 3.6 per nm² at 2.40–2.67 Å, Ga–Ni 1.2 per nm² at 2.42 Å, Ga–Sb 1.2 per nm² at 2.72 Å, Ga–Dy 2.4 per nm² at 2.81–3.35 Å, Al–Sb 1.2 per nm² at 2.82 Å, As–Sb 1.2 per nm² at 2.84 Å, As–Dy 2.4 per nm² at 2.84–2.91 Å, Al–Dy 1.2 per nm² at 3.03 Å", "structure": {"cell_A": [[4.45, 6.294, 0.0], [-8.901, 6.294, 0.0], [0.0, 0.0, 57.6]], "symbols": "Dy Ni Sb Dy Ni Sb Dy Ni Sb Dy Ni Sb Dy Ni Sb Dy Ni Sb Dy Ni Sb Dy Ni Sb Dy Ni Sb Dy Ni Sb Dy Ni Sb Dy Ni Sb Dy Ni Sb Dy Ni Sb Dy Ni Sb Dy Ni Sb Dy Ni Sb Dy Ni Sb Dy Ni Sb Dy Ni Sb Dy Ni Sb Dy Ni Sb Dy Ni Sb Dy Ni Sb Dy Ni Sb Dy Ni Sb Dy Ni Sb Dy Ni Sb Dy Ni Sb Dy Ni Sb As Ga Al As As Ga Al As As Ga Al As As Ga Al As As Ga Al As As Ga Al As As Ga Al As As Ga Al As As Ga Al As As Ga Al As As Ga Al As As Ga Al As As Ga Al As As Ga Al As As Ga Al As As Ga Al As As Ga Al As As Ga Al As As Ga Al As As Ga Al As As Ga Al As As Ga Al As", "substrate_atoms": 90, "positions_from_the_learned_potential_A": [[-2.23, 9.49, 7.23], [-4.45, 7.8, 7.43], [-2.23, 6.36, 7.18], [-4.45, 6.29, 9.49], [-2.23, 10.99, 9.48], [-4.45, 3.16, 9.47], [-2.23, 9.44, 11.72], [-0.0, 7.87, 11.72], [-2.23, 6.29, 11.72], [-4.45, 6.29, 13.95], [-6.68, 4.72, 13.95], [-4.45, 9.44, 13.95], [-2.23, 9.44, 16.17], [-4.45, 7.87, 16.17], [-2.23, 6.29, 16.17], [-4.45, 6.29, 18.4], [-6.68, 4.72, 18.4], [-4.45, 9.44, 18.4], [-2.23, 9.44, 20.62], [-4.45, 7.87, 20.62], [-2.23, 6.29, 20.62], [-4.43, 6.3, 22.85], [-2.22, 11.0, 22.86], [-4.41, 9.44, 22.86], [-2.23, 9.52, 25.24], [-4.4, 7.88, 25.09], [-2.19, 6.31, 25.13], [-4.52, 6.23, 27.31], [-2.29, 10.34, 28.34], [-4.57, 9.37, 27.32], [2.22, 3.19, 7.23], [-0.0, 1.51, 7.43], [-6.68, 6.36, 7.18], [-4.45, 12.58, 9.49], [2.22, 4.7, 9.48], [-4.45, 9.45, 9.47], [2.23, 3.15, 11.72], [-4.45, 7.87, 11.72], [-6.68, 6.29, 11.72], [0.0, 0.0, 13.95], [2.23, 4.72, 13.95], [-0.0, 3.15, 13.95], [2.23, 3.15, 16.17], [-0.0, 1.57, 16.17], [-6.68, 6.29, 16.17], [0.0, 0.0, 18.4], [2.23, 4.72, 18.4], [-0.0, 3.15, 18.4], [2.23, 3.15, 20.62], [-0.0, 1.57, 20.62], [-6.68, 6.29, 20.62], [4.43, 6.29, 22.85], [2.22, 4.73, 22.83], [0.0, 3.14, 22.82], [-6.67, 9.43, 25.01], [-0.02, 1.57, 25.09], [-6.67, 6.34, 25.01], [-4.43, 12.52, 27.25], [2.13, 4.66, 27.23], [-0.05, 3.26, 27.2], [-2.23, 3.19, 7.23], [-0.0, 7.8, 7.43], [2.23, 6.36, 7.18], [0.0, 6.29, 9.49], [-2.23, 4.7, 9.48], [-0.0, 3.16, 9.47], [-2.23, 3.15, 11.72], [-0.0, 1.57, 11.72], [2.23, 6.29, 11.72], [-0.0, 6.29, 13.95], [-2.23, 4.72, 13.95], [-4.45, 3.15, 13.95], [-2.23, 3.15, 16.17], [0.0, 7.87, 16.17], [2.23, 6.29, 16.17], [-0.0, 6.29, 18.4], [-2.23, 4.72, 18.4], [-4.45, 3.15, 18.4], [-2.23, 3.15, 20.62], [0.0, 7.87, 20.62], [2.23, 6.29, 20.62], [-0.0, 6.3, 22.85], [-2.22, 4.73, 22.82], [-0.04, 9.43, 22.87], [-2.22, 3.12, 24.97], [-0.02, 7.83, 25.14], [2.16, 6.27, 25.13], [-0.01, 6.38, 27.6], [-2.13, 4.74, 27.21], [-4.28, 3.16, 27.19], [-0.07, 1.97, 50.42], [-2.43, 5.97, 49.69], [-0.2, 9.14, 49.72], [2.17, 5.09, 50.41], [1.22, 8.12, 48.06], [-0.95, 2.57, 48.19], [1.29, 5.73, 48.21], [-0.99, 4.98, 48.06], [2.31, 4.99, 46.08], [0.13, 8.89, 46.02], [-2.07, 5.74, 46.02], [0.1, 1.85, 46.07], [-1.0, 4.96, 44.0], [1.27, 5.73, 44.01], [-0.95, 2.58, 44.0], [1.23, 8.12, 44.01], [0.12, 1.82, 41.95], [-2.06, 5.74, 41.96], [0.17, 8.87, 41.95], [2.35, 4.98, 41.96], [1.24, 8.12, 39.9], [-0.95, 2.6, 39.91], [1.28, 5.73, 39.9], [-0.99, 4.99, 39.91], [2.35, 4.98, 37.85], [0.17, 8.9, 37.86], [-2.05, 5.74, 37.86], [0.13, 1.85, 37.86], [-0.98, 4.99, 35.81], [1.29, 5.75, 35.81], [-0.93, 2.6, 35.81], [1.24, 8.15, 35.81], [0.11, 1.88, 33.71], [-1.96, 5.69, 33.7], [0.24, 8.89, 33.74], [2.24, 5.03, 33.7], [1.33, 8.15, 31.66], [-0.82, 2.59, 31.54], [1.29, 5.77, 31.55], [-1.03, 5.0, 31.48], [2.54, 5.27, 29.49], [-0.08, 8.9, 29.85], [-2.43, 5.51, 29.45], [0.46, 1.75, 29.52], [-4.52, 5.11, 50.42], [-6.88, 9.12, 49.69], [-4.65, 12.29, 49.72], [-2.28, 8.24, 50.41], [-3.23, 11.27, 48.06], [-5.4, 5.72, 48.19], [-3.16, 8.87, 48.21], [-5.44, 8.12, 48.06], [-2.14, 8.13, 46.08], [-4.32, 12.04, 46.02], [-6.52, 8.89, 46.02], [-4.35, 5.0, 46.07], [-5.45, 8.11, 44.0], [-3.18, 8.88, 44.01], [-5.4, 5.72, 44.0], [-3.22, 11.27, 44.01], [-4.33, 4.97, 41.95], [-6.51, 8.88, 41.96], [-4.28, 12.02, 41.95], [-2.11, 8.13, 41.96], [-3.21, 11.27, 39.9], [-5.4, 5.74, 39.91], [-3.17, 8.88, 39.9], [-5.44, 8.14, 39.91], [-2.1, 8.13, 37.85], [-4.28, 12.04, 37.86], [-6.5, 8.89, 37.86], [-4.32, 4.99, 37.86], [-5.43, 8.13, 35.81], [-3.16, 8.9, 35.81], [-5.38, 5.75, 35.81], [-3.21, 11.29, 35.81], [-4.25, 4.99, 33.81], [-6.52, 8.93, 33.77], [-4.42, 12.09, 33.88], [-2.01, 8.07, 33.8], [-3.22, 11.18, 32.06], [-5.51, 5.86, 31.97], [-3.1, 8.78, 31.79], [-5.44, 8.23, 31.72], [-2.33, 8.08, 29.58], [-3.74, 11.6, 29.8], [-6.26, 9.13, 29.54], [-4.93, 5.0, 29.83]], "relaxed_positions_A": [[-2.23, 9.49, 7.23], [-4.45, 7.8, 7.43], [-2.23, 6.36, 7.18], [-4.45, 6.29, 9.49], [-2.23, 10.99, 9.48], [-4.45, 3.16, 9.47], [-2.23, 9.44, 11.72], [0.0, 7.87, 11.72], [-2.23, 6.29, 11.72], [-4.45, 6.29, 13.95], [-6.68, 4.72, 13.95], [-4.45, 9.44, 13.95], [-2.23, 9.44, 16.17], [-4.45, 7.87, 16.17], [-2.23, 6.29, 16.17], [-4.45, 6.29, 18.4], [-6.68, 4.72, 18.4], [-4.45, 9.44, 18.4], [-2.23, 9.44, 20.62], [-4.45, 7.87, 20.62], [-2.23, 6.29, 20.62], [-4.43, 6.31, 22.85], [-2.22, 11.0, 22.85], [-4.41, 9.45, 22.86], [-2.23, 9.52, 25.21], [-4.39, 7.9, 25.09], [-2.19, 6.31, 25.11], [-4.46, 6.25, 27.33], [-2.32, 10.38, 28.34], [-4.59, 9.39, 27.31], [2.22, 3.19, 7.23], [-0.0, 1.51, 7.43], [-6.68, 6.36, 7.18], [-4.45, 12.58, 9.49], [2.22, 4.7, 9.48], [-4.45, 9.45, 9.47], [2.23, 3.15, 11.72], [-4.45, 7.87, 11.72], [-6.68, 6.29, 11.72], [0.0, 0.0, 13.95], [2.23, 4.72, 13.95], [0.0, 3.15, 13.95], [2.23, 3.15, 16.17], [0.0, 1.57, 16.17], [-6.68, 6.29, 16.17], [0.0, 0.0, 18.4], [2.23, 4.72, 18.4], [0.0, 3.15, 18.4], [2.23, 3.15, 20.62], [0.0, 1.57, 20.62], [-6.68, 6.29, 20.62], [4.44, 6.3, 22.85], [2.23, 4.74, 22.82], [0.01, 3.15, 22.81], [-6.67, 9.45, 24.99], [-0.01, 1.6, 25.07], [-6.66, 6.35, 25.01], [-4.44, 12.53, 27.22], [2.12, 4.71, 27.16], [-0.04, 3.27, 27.14], [-2.23, 3.19, 7.23], [-0.0, 7.8, 7.43], [2.23, 6.36, 7.18], [0.0, 6.29, 9.49], [-2.23, 4.7, 9.48], [-0.0, 3.16, 9.47], [-2.23, 3.15, 11.72], [0.0, 1.57, 11.72], [2.23, 6.29, 11.72], [0.0, 6.29, 13.95], [-2.23, 4.72, 13.95], [-4.45, 3.15, 13.95], [-2.23, 3.15, 16.17], [0.0, 7.87, 16.17], [2.23, 6.29, 16.17], [0.0, 6.29, 18.4], [-2.23, 4.72, 18.4], [-4.45, 3.15, 18.4], [-2.23, 3.15, 20.62], [0.0, 7.87, 20.62], [2.23, 6.29, 20.62], [-0.01, 6.3, 22.84], [-2.23, 4.74, 22.81], [-0.04, 9.44, 22.85], [-2.21, 3.12, 24.95], [-0.02, 7.85, 25.1], [2.17, 6.29, 25.09], [-0.03, 6.38, 27.53], [-2.15, 4.73, 27.19], [-4.27, 3.16, 27.16], [-0.08, 1.95, 50.44], [-2.43, 5.95, 49.71], [-0.2, 9.12, 49.73], [2.16, 5.07, 50.43], [1.21, 8.1, 48.08], [-0.96, 2.55, 48.21], [1.29, 5.7, 48.22], [-0.99, 4.96, 48.07], [2.3, 4.97, 46.09], [0.13, 8.87, 46.04], [-2.08, 5.72, 46.04], [0.09, 1.83, 46.08], [-1.0, 4.94, 44.02], [1.26, 5.71, 44.02], [-0.96, 2.55, 44.02], [1.22, 8.1, 44.02], [0.11, 1.8, 41.97], [-2.07, 5.72, 41.97], [0.16, 8.85, 41.97], [2.34, 4.96, 41.97], [1.23, 8.1, 39.92], [-0.95, 2.57, 39.92], [1.28, 5.71, 39.92], [-0.99, 4.97, 39.92], [2.35, 4.96, 37.87], [0.16, 8.87, 37.87], [-2.06, 5.72, 37.87], [0.12, 1.83, 37.87], [-0.99, 4.97, 35.82], [1.28, 5.73, 35.82], [-0.94, 2.58, 35.82], [1.24, 8.13, 35.82], [0.1, 1.85, 33.72], [-1.96, 5.66, 33.7], [0.23, 8.86, 33.74], [2.21, 5.01, 33.71], [1.32, 8.13, 31.65], [-0.82, 2.55, 31.54], [1.27, 5.74, 31.54], [-1.04, 4.96, 31.49], [2.52, 5.24, 29.46], [-0.07, 8.85, 29.79], [-2.41, 5.47, 29.43], [0.44, 1.73, 29.48], [-4.53, 5.09, 50.44], [-6.88, 9.1, 49.71], [-4.65, 12.27, 49.73], [-2.29, 8.21, 50.43], [-3.24, 11.24, 48.08], [-5.41, 5.7, 48.21], [-3.16, 8.85, 48.22], [-5.44, 8.1, 48.07], [-2.15, 8.11, 46.09], [-4.32, 12.02, 46.04], [-6.53, 8.87, 46.04], [-4.36, 4.98, 46.08], [-5.45, 8.09, 44.02], [-3.19, 8.86, 44.02], [-5.41, 5.7, 44.02], [-3.23, 11.25, 44.02], [-4.34, 4.95, 41.97], [-6.52, 8.86, 41.97], [-4.29, 12.0, 41.97], [-2.11, 8.11, 41.97], [-3.22, 11.25, 39.92], [-5.4, 5.72, 39.92], [-3.17, 8.86, 39.92], [-5.44, 8.11, 39.92], [-2.1, 8.11, 37.87], [-4.29, 12.02, 37.87], [-6.51, 8.87, 37.87], [-4.33, 4.97, 37.87], [-5.44, 8.11, 35.82], [-3.17, 8.88, 35.82], [-5.39, 5.72, 35.82], [-3.21, 11.27, 35.82], [-4.26, 4.97, 33.81], [-6.53, 8.92, 33.79], [-4.43, 12.06, 33.88], [-2.03, 8.06, 33.81], [-3.24, 11.14, 32.05], [-5.52, 5.82, 31.96], [-3.11, 8.73, 31.77], [-5.46, 8.2, 31.74], [-2.34, 8.01, 29.57], [-3.8, 11.62, 29.8], [-6.27, 9.11, 29.57], [-4.94, 4.95, 29.82]], "largest_force_eV_per_A": 0.025}, "notes_on_the_results": {"warnings": ["The joined cell has rearranged, moving an atom of Ni in DyNiSb by 1.2 Å, and another search could end elsewhere."]}, "run_times": ["structure search with the learned potential PET-MAD and D3 (178 atoms): 465 s on 16 vCPUs (AMD EPYC).", "r²SCAN+rVV10 potentials and edges of a bulk crystal in our DFT code, 2 runs (3 to 4 atoms): 6 to 7 s each on 16 vCPUs (AMD EPYC, Intel Xeon).", "HSE06 band edges of a bulk crystal in our DFT code (3 atoms): 20 s on 16 vCPUs (AMD EPYC).", "HSE06 band edges of a bulk crystal in our DFT code (4 atoms): 9 s on 16 vCPUs (AMD EPYC).", "r²SCAN+rVV10 relaxation of a slab in our DFT code, 3 runs (88 to 178 atoms): 91 to 1,463 s each on 16 vCPUs (Intel Xeon).", "r²SCAN+rVV10 single point of a slab in our DFT code, 3 runs (88 to 178 atoms): 82 to 623 s each on 16 vCPUs (Intel Xeon)."]}